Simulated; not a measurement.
{"formula": "AlTa3S6", "space_group": "P6_3/mcm", "property": "plasma frequency and Fermi velocity", "method": {"name": "r²SCAN", "program": "The DFT code and BoltzTraP2 26.3.1", "known_error": "In our tests on 28 metals, its plasma frequencies missed the measured ones by 13% in the median and were mostly too high, most of all in the magnets Fe and FeSn, at 1.7 and 2.6 times the measured."}, "notes": ["BoltzTraP2 interpolated the bands from 150 irreducible k-points. The sums over the Fermi surface are at 300 K, without spin–orbit coupling. The plasma frequency is Drude's, unscreened. All electrons are taken to have one mean free path λ, which isn't calculated. Correlations that make electrons heavier are left out."], "caution": "Some of these results are doubtful; see the notes after them.", "values": {"plasma_frequency_eV": 0.43, "rms_fermi_velocity_1e5_m_per_s": 2.06, "resistivity_times_mean_free_path_1e-16_ohm_m2": 591, "lowest_plasma_frequency_eV": 0.39, "highest_plasma_frequency_eV": 0.49, "resistivity_times_mean_free_path_along_best_axis_1e-16_ohm_m2": 464, "resistivity_times_mean_free_path_along_worst_axis_1e-16_ohm_m2": 685}, "structure": {"cell": {"a": 5.746, "c": 12.162}, "sites": [["Al", "2b", 0, 0, 0], ["Ta", "2a", 0, 0, 0.25], ["Ta", "4c", "1/3", "2/3", 0.25], ["S", "12k", 0.3347, 0, 0.1197]], "relaxed_in": "r²SCAN", "starting_structure": "a guess, made by putting other elements into another crystal's structure, and relaxing or resizing it with learned potentials"}, "ground_state": {"method": "r²SCAN", "program": "dft", "energy_above_hull_meV_per_atom": 0, "magnetic_order": "none"}, "notes_on_the_results": {"notes": ["The plasma frequency is 0.39 eV in the ab plane and 0.49 along c, with a root mean square of 0.43. On their own k-mesh, these sums have 0.028 states per eV and atom at the Fermi level.", "The resistivity times λ is 685 × 10⁻¹⁶ Ω m² in the ab plane and 464 along c, with a harmonic mean of 591.", "In this method it has few carriers, whose number rests on a slight overlap of the bands, so these figures are only rough.", "The remaining notes are on the crystal's structure and ground state.", "The ground state's bands, in r²SCAN, touch or overlap only slightly, and that functional can close a real gap."]}, "run_times": {"this_property": ["r²SCAN single point with band energies, 5 runs (20 atoms, 196 k-points): from 8 s (bands at 30 k-points) to 25 s (bands at 320 k-points) on 16 vCPUs (AMD EPYC), summing to 84 s.", "BoltzTraP2, band interpolation and Boltzmann transport, 3 runs (20 atoms, 7 bands): from 2 s (30 irreducible k-points) to 2 s (150 irreducible k-points) on 4 vCPUs (Intel Xeon), summing to 6 s.", "Together these used 23 vCPU-minutes."]}}